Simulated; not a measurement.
{"formula": "ZrNi12In3", "space_group": "P4/mmm", "property": "plasma frequency and Fermi velocity", "method": {"name": "r²SCAN", "program": "The DFT code and BoltzTraP2 26.3.1", "known_error": "In our tests on 28 metals, its plasma frequencies missed the measured ones by 13% in the median and were mostly too high, most of all in the magnets Fe and FeSn, at 1.7 and 2.6 times the measured."}, "notes": ["BoltzTraP2 interpolated the bands from 637 irreducible k-points. The sums over the Fermi surface are at 300 K, without spin–orbit coupling. The plasma frequency is Drude's, unscreened. All electrons are taken to have one mean free path λ, which isn't calculated. Correlations that make electrons heavier are left out.", "These are the figures of the magnetic order that is given, and can change much with that order."], "caution": "The crystal's structure or ground state is in some doubt; see the notes after the results.", "structure": {"cell": {"a": 3.709, "c": 14.741}, "sites": [["Zr", "1a", 0, 0, 0], ["Ni", "1c", 0.5, 0.5, 0], ["Ni", "1d", 0.5, 0.5, 0.5], ["Ni", "2h", 0.5, 0.5, 0.2506], ["Ni", "4i", 0, 0.5, 0.1254], ["Ni", "4i", 0, 0.5, 0.375], ["In", "1b", 0, 0, 0.5], ["In", "2g", 0, 0, 0.2506]], "relaxed_in": "r²SCAN", "starting_structure": "a guess, made by putting other elements into a structure that a learned potential had relaxed, and scaling its cell"}, "values": {"plasma_frequency_eV": 2.9, "rms_fermi_velocity_1e5_m_per_s": 2.38, "resistivity_times_mean_free_path_1e-16_ohm_m2": 18.1, "lowest_plasma_frequency_eV": 2.26, "highest_plasma_frequency_eV": 3.18, "resistivity_times_mean_free_path_along_best_axis_1e-16_ohm_m2": 15.2, "resistivity_times_mean_free_path_along_worst_axis_1e-16_ohm_m2": 29.4, "spin_polarisation_of_current_percent": 17}, "ground_state": {"method": "r²SCAN", "program": "dft", "energy_above_hull_meV_per_atom": 58, "magnetic_order": "ferromagnetic", "kind_of_order_is_decided_in_this_method": false}, "notes_on_the_results": {"notes": ["The plasma frequency is 3.18 eV in the ab plane and 2.26 along c, with a root mean square of 2.90.", "The resistivity times λ is 15.2 × 10⁻¹⁶ Ω m² in the ab plane and 29.4 along c, with a harmonic mean of 18.1.", "The mean plasma frequency is 2.22 eV for the majority spin and 1.88 eV for the minority spin, which add in squares. In these sums the two spins have 0.10 and 0.62 states per eV and atom, with root-mean-square velocities of 4.91 and 1.65 × 10⁵ m/s. With one relaxation time, the current's spin polarisation is 17%, in favour of the majority spin.", "The remaining notes are on the crystal's structure and ground state.", "The magnetic order is undecided, since the lowest states are too close to rank with confidence. DFT often gives a metal weak moments that the real one lacks, so this one's may not be real."]}, "run_times": {"this_property": ["r²SCAN single point with band energies, 12 runs (16 atoms, 1,296 k-points, spin-polarised): from 46 s (bands at 160 k-points) to 2.5 min (bands at 266 k-points) on 16 vCPUs, summing to 19 min.", "BoltzTraP2, band interpolation and Boltzmann transport, 4 runs (16 atoms): from 5 s (28 bands, 110 irreducible k-points) to 9 s (29 bands, 637 irreducible k-points) on 4 vCPUs (AMD EPYC), summing to 28 s.", "Together these used 5.2 vCPU-hours."]}}